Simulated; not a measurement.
{"property": "local vibrational modes of a defect", "host": "zinc-blende ZnTe", "formula": "ZnTe", "defect": "P on a site of Te paired with an interstitial H", "symbol": "P_Te–H_i", "charge": "0", "space_group_of_the_host": "F-43m", "series": ["Local modes of an interstitial H paired with another defect, in zinc-blende ZnTe", "Local modes of P_Te–H_i in zinc-blende ZnTe, by charge", "Local modes of P_Te–H_i(0) across hosts"], "method": "Every value is calculated by DFT, and not measured, in the plane-wave PAW program VASP 6.6.1, and is in the meta-GGA r²SCAN unless it's under another method's name. The cell has 64 sites, on the lattice of r²SCAN in our DFT code, with a shifted 2×2×2 k-mesh, a cutoff of 500 eV and the PAW files H_GW, P_GW, Te_GW and Zn_GW. Each run began with a rough one in PBEsol. The form and spin that it starts from were the lowest at this charge in HSE06, in a search of many sites, shapes and spins in our DFT code, on an earlier build, in which this charge is stable for some Fermi levels. That leaves out states whose carrier spreads into the host's bands. Such a search misses a lower form in about 4% of cases. r²SCAN relaxed that start, and moved each light atom (H#2 and P#1) by ±0.02 Å along three axes. The other force constants began as the perfect supercell's in r²SCAN, with guessed springs for new bonds. Those that a local mode needs were then calculated, by further moves along it, until at least 95% of it lay along calculated moves. That analysis is by our own code. To compare methods, r²SCAN, the screened hybrid HSE06 and the GGAs PBEsol and RPBE were each set to relax the defect in a cell of 64 sites with one k-point, and to move it there along the highest of those modes, up to three (only the highest of a degenerate set), allowing for a small change in their shape. All keep that one lattice. Each method's own would change its values. A stretch's anharmonic levels solve Schrödinger's equation on r²SCAN's curve along that mode alone. That leaves out its coupling to bends, rotation and the neighbours' own motion, which matters most for H between two atoms or in a strong hydrogen bond. There is no dispersion term, spin–orbit coupling, temperature or zero-point expansion of the lattice.", "lab_check": "For modes of H, r²SCAN passed a check against 43 measured lines, mostly stretches, in Si, Ge, III–V and II–VI compounds and oxides. Taking the anharmonic fundamental where one is given, it was 3.3% off on average and 12% at worst, and its changes between defects in one host were 15% off, with the right sign in all 61 that were over 3%. Ten of those stretches have only a harmonic value, which was 5% too high on average. With the same anharmonic shifts, HSE06 was about 4% off (mostly too high), PBEsol 6% (mostly too low) and RPBE 3%. For modes of heavier atoms, r²SCAN passed a check against 45 measured lines in semiconductors, with none in an oxide. It found no mode for one. Its harmonic values of the rest were 2.0% off on average and 9% at worst, and its changes between defects in one host were 8% off, with the right sign in 269 of the 270 that were over 3%. HSE06 was about 2% off, and PBEsol and RPBE 3 to 4% too low. Over both H and heavier atoms, 45 isotope shifts were 4.6% off. Most of the measured lines were read in abstracts, reviews and tables, and no mode in a gap of the host's bands was among them.", "known_error": "No larger cell was tried in this host. In silicon, a cell of this size with this k-mesh mostly gave wavenumbers up to 3% lower than one of 216 sites, and another structure for H beside Pt or Ag. Harder PAW files at 950 eV changed 115 defects' modes by 0.5% on average and 7% at most. Moving every atom changed three defects' by at most 0.2%. A mode near a band's edge can count as local in one cell and not in another, and one can be missed if it's weakly localised, above all in a gap, or if it lies mostly on a displaced neighbour. Under 1,000 cm⁻¹ HSE06's values, which come from its forces, are now and then rough. ", "definitions": "A local mode here lies outside the perfect crystal's phonon bands (over 1% above their top, or in a gap and 2.5% clear of them), and has at least 30% of its kinetic energy on the light atoms and their neighbours. The defect's other atoms may have modes of their own, which are given apart, and only where they were calculated and lie over 2% above the bands. The point group is that of the atoms within about 3 Å of the defect, to 0.05 Å. Modes that it makes degenerate are given as one, at their mean, since the cell's shape and its k-points can split them, and can lower the point group too. Wavenumbers are harmonic unless they're called anharmonic, and are for each element's commonest isotope. Whether a mode shows in infrared absorption or Raman scattering isn't calculated. A light atom's force constants and own wavenumbers are with every other atom held, along its three principal axes, and aren't lines of a spectrum. Its quartiles are those of the wavenumbers among which its kinetic energy along that axis is shared once all atoms move. Inside the host's bands these are rough, since they rest mostly on the perfect crystal's force constants, and are no sharp lines. A small v is a vacancy.", "notes": ["The partly guessed force constants suggest a further mode above the host's bands, on the defect's other atoms. It wasn't calculated, and may be false."], "structure_in_r²SCAN": {"shape": "One P lies 0.32 Å from a 4-fold site of Te, with 1 H at 1.43 Å and 3 Zn at 2.35 Å. One H lies between the sites, with 1 P at 1.43 Å and 1 Zn at 2.05 Å. Those two atoms are 1.43 Å apart.", "point_group": "C3v", "atoms_Å": {"P#1": "0.000 0.000 0.000", "H#2": "0.828 0.827 -0.828", "Zn#3": "-1.247 -1.247 -1.552", "Zn#4": "-1.247 1.553 1.247", "Zn#5": "1.553 -1.247 1.247", "Te#6": "0.179 -2.868 2.868", "Te#7": "-2.868 -2.868 -0.179", "Te#8": "0.161 3.200 2.840", "Te#9": "-2.840 3.200 -0.161", "Te#10": "0.161 -2.840 -3.200"}, "largest_force_left_eV/Å": 0.007}, "electrons_in_r²SCAN": {"net_spin_μB": 0, "least_gap_within_one_spin_at_the_k_point_eV": 2.37, "energies_of_other_net_spins_above_it_unrelaxed_with_64_sites_and_one_k_point_eV": {"2 μB": 2.4}}, "top_of_the_host's_phonon_bands_in_r²SCAN": "204 cm⁻¹, from the force constants of a perfect cell of 216 sites. Those lack the long-range field of the longest longitudinal optical waves, which may lie higher, or in a gap. Without that field a gap among the optical bands can also close, and a mode in it then isn't listed.", "local_modes": [{"r²SCAN_wavenumber_cm⁻¹": 2230, "degeneracy": 1, "lies": "996% above the host's phonon bands", "motion": "It mainly stretches P#1–H#2.", "shares_of_its_kinetic_energy": {"H#2": 0.97, "P#1": 0.03}, "moves_for_a_longest_of_1": {"H#2": "0.58 0.58 -0.58"}, "changes_of_bonds_with_those_moves": {"P#1–H#2": 1.03}, "direction_of_H#2's_move": "0° from a ⟨111⟩ direction", "isotopes_in_r²SCAN": [{"change": "D in place of H at H#2", "wavenumber_cm⁻¹": 1600, "shift_cm⁻¹": -629.6, "ratio_of_H's_to_D's": 1.393}], "anharmonic_in_r²SCAN": {"fundamental_cm⁻¹": 2142, "change_from_the_harmonic_%": -4.0, "first_overtone_cm⁻¹": 4210, "fundamental_with_D_cm⁻¹": 1554, "ratio_of_H's_to_D's": 1.379, "change_in_P#1–H#2_in_Å_and_energy_in_eV": ["-0.317 1.620", "-0.158 0.298", "0.000 0.000", "0.158 0.172", "0.317 0.546", "0.475 1.030"]}, "by_method_with_64_sites_and_one_k_point_cm⁻¹": {"r²SCAN": 2247, "HSE06": 2318, "PBEsol": 2138, "RPBE": 2223}, "methods'_range_as_%_of_their_mean": 8.1}, {"r²SCAN_wavenumber_cm⁻¹": 523, "degeneracy": 2, "split_in_this_cell_into_cm⁻¹": [524, 523], "lies": "157% above the host's phonon bands", "motion": "H#2 moves across its bond to P#1: a bend, or wag.", "shares_of_its_kinetic_energy": {"H#2": 0.92, "P#1": 0.07}, "isotopes_in_r²SCAN": [{"change": "D in place of H at H#2", "wavenumber_cm⁻¹": 396, "shift_cm⁻¹": -127.5, "ratio_of_H's_to_D's": 1.322}], "by_method_with_64_sites_and_one_k_point_cm⁻¹": {"r²SCAN": 534, "HSE06": 531, "PBEsol": 516, "RPBE": 508}, "methods'_range_as_%_of_their_mean": 4.8}, {"r²SCAN_wavenumber_cm⁻¹": 324, "degeneracy": 2, "split_in_this_cell_into_cm⁻¹": [324, 324], "lies": "59% above the host's phonon bands", "shares_of_its_kinetic_energy": {"P#1": 0.73, "Zn#3": 0.07, "Zn#4": 0.07, "H#2": 0.07, "Zn#5": 0.07}, "isotopes_in_r²SCAN": [{"change": "D in place of H at H#2", "wavenumber_cm⁻¹": 306, "shift_cm⁻¹": -18.0, "ratio_of_H's_to_D's": 1.059}], "by_method_with_64_sites_and_one_k_point_cm⁻¹": {"r²SCAN": 325, "HSE06": 323, "PBEsol": 317, "RPBE": 329}, "methods'_range_as_%_of_their_mean": 3.8}, {"r²SCAN_wavenumber_cm⁻¹": 244, "degeneracy": 1, "lies": "20% above the host's phonon bands", "shares_of_its_kinetic_energy": {"P#1": 0.62, "Zn#4": 0.11, "Zn#5": 0.11, "Zn#3": 0.11}, "moves_for_a_longest_of_1": {"P#1": "0.58 0.58 -0.58", "H#2": "0.55 0.56 -0.56", "Zn#3": "-0.18 -0.18 -0.13", "Zn#4": "-0.18 0.13 0.18", "Zn#5": "0.13 -0.18 0.18"}, "changes_of_bonds_with_those_moves": {"P#1–Zn#3": 0.51, "P#1–Zn#4": 0.51, "P#1–Zn#5": 0.51}, "direction_of_P#1's_move": "0° from a ⟨111⟩ direction"}, {"r²SCAN_wavenumber_cm⁻¹": 158, "degeneracy": 2, "split_in_this_cell_into_cm⁻¹": [159, 158], "lies": "in the gap between the host's phonon bands, from 142 to 164 cm⁻¹", "motion": "It's mostly a motion of other atoms, with under a tenth of its kinetic energy on H#2 and P#1.", "shares_of_its_kinetic_energy": {"Zn#4": 0.14, "Zn#3": 0.14, "Zn#5": 0.14, "Te#7": 0.04, "Te#6": 0.04}}, {"r²SCAN_wavenumber_cm⁻¹": 156, "degeneracy": 2, "split_in_this_cell_into_cm⁻¹": [156, 156], "lies": "in the gap between the host's phonon bands, from 142 to 164 cm⁻¹", "motion": "It's mostly a motion of other atoms, with under a tenth of its kinetic energy on H#2 and P#1.", "shares_of_its_kinetic_energy": {"Zn#5": 0.18, "Zn#3": 0.18, "Zn#4": 0.17, "Te#9": 0.05, "Te#8": 0.04, "Te#10": 0.04}}, {"r²SCAN_wavenumber_cm⁻¹": 153, "degeneracy": 1, "lies": "in the gap between the host's phonon bands, from 142 to 164 cm⁻¹", "motion": "It's mostly a motion of other atoms, with under a tenth of its kinetic energy on H#2 and P#1.", "shares_of_its_kinetic_energy": {"Zn#4": 0.2, "Zn#3": 0.19, "Zn#5": 0.17, "Te#8": 0.05, "Te#9": 0.05, "Te#10": 0.05}, "moves_for_a_longest_of_1": {"Zn#3": "0.71 -0.68 -0.02", "Zn#4": "-0.71 0.00 -0.70", "Zn#5": "-0.01 0.66 0.67", "Te#8": "0.20 0.22 0.21", "Te#9": "0.21 -0.22 0.20", "Te#10": "-0.20 0.20 0.21"}}], "light_atoms_in_r²SCAN": [{"atom": "H#2", "neighbours_Å": {"P#1": 1.434}, "principal_axes": [{"axis": "-0.58 -0.58 0.58", "force_constant_eV/Å²": 17.9, "own_wavenumber_cm⁻¹": 2197, "quartiles_cm⁻¹": [2230, 2230, 2230]}, {"axis": "0.24 0.56 0.80", "force_constant_eV/Å²": 0.96, "own_wavenumber_cm⁻¹": 508, "quartiles_cm⁻¹": [520, 520, 520]}, {"axis": "-0.78 0.60 -0.19", "force_constant_eV/Å²": 0.95, "own_wavenumber_cm⁻¹": 508, "quartiles_cm⁻¹": [520, 520, 520]}], "harmonic_zero_point_energy_saved_by_D_meV": 57}, {"atom": "P#1", "neighbours_Å": {"H#2": 1.434, "Zn#3": 2.349, "Zn#4": 2.349, "Zn#5": 2.35}, "principal_axes": [{"axis": "-0.58 -0.58 0.58", "force_constant_eV/Å²": 21.6, "own_wavenumber_cm⁻¹": 435, "quartiles_cm⁻¹": [170, 240, 240]}, {"axis": "-0.78 0.61 -0.17", "force_constant_eV/Å²": 11.2, "own_wavenumber_cm⁻¹": 314, "quartiles_cm⁻¹": [320, 320, 320]}, {"axis": "0.25 0.55 0.80", "force_constant_eV/Å²": 11.2, "own_wavenumber_cm⁻¹": 313, "quartiles_cm⁻¹": [320, 320, 320]}]}], "bonds_by_method_with_64_sites_and_one_k_point_Å": {"P#1–H#2": {"r²SCAN": 1.431, "HSE06": 1.426, "PBEsol": 1.452, "RPBE": 1.438}}, "host_crystal": {"primitive_cell_Å": ["3.0570 -3.0570 0.0000", "-3.0570 0.0000 -3.0570", "3.0570 3.0570 0.0000"], "supercell_matrices": {"64 sites": [[-2, -4, -2], [-2, 0, 2], [-2, 0, -2]]}}, "run_times": ["r²SCAN relaxation, force constants and local modes, in VASP, in the small cell, on a 2×2×2 k-mesh (65 atoms): 15,829 s on 32 vCPUs (AMD EPYC).", "r²SCAN relaxation and displacements, in VASP, in the small cell (65 atoms): 1,213 s on 16 vCPUs (Intel Xeon).", "HSE06 relaxation and displacements, in VASP, in the small cell (65 atoms): 2,779 s on 32 vCPUs (Intel Xeon).", "PBEsol relaxation and displacements, in VASP, in the small cell (65 atoms): 502 s on 16 vCPUs (AMD EPYC).", "RPBE relaxation and displacements, in VASP, in the small cell (65 atoms): 480 s on 16 vCPUs (AMD EPYC).", "r²SCAN single point at another spin, in VASP, in the small cell (65 atoms): 148 s on 32 vCPUs (Intel Xeon)."]}